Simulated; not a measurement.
{"series": "Core-level shifts of the host's atoms around a guest on a site of Al next to Ge on a site of Al in wurtzite AlN", "what_changes": "the guest and the charge, and with them at times the shape or the kind of site", "about": "These values are gathered from the members' own records, and the series may have further members that aren't given here. A pair of members is compared in the methods that have both. The methods disagree on it if two put it in opposite orders, each by more than any stated margin, and it's otherwise too close to tell if one is within that margin. Signs are counted likewise. A percentage is null where the mean size is within the margin. Agreement between methods doesn't show that they're right.", "quantities": [{"quantity": "the N 1s shift of any N that is bonded to H, or else of the defect's own N, or else of the one whose bonds it changes most, or if our count of bonds finds none, of the one within 5.5 Å that has the largest initial-state shift, against its own site in the perfect crystal (or, if it's on none, the mean of the sites), in eV", "methods_and_checks": ["Each is a ΔSCF shift in VASP, with a whole core hole, on r²SCAN's structure in a cell of 160 sites, and is positive for a higher binding energy. A small v is a vacancy. This method missed its lab check: r²SCAN's shifts of hosts' atoms were a mean 56% off those measured for the same bonds at surfaces, at interfaces and in films, mostly too large at charged defects and too small at neutral ones, and its shifts of guests were 89% off. That of Si–H in silicon had the wrong sign, and no metal's line was checked."], "members": [{"member": "B_Al–Ge_Al(+1)", "note": "The N is on or near a site of its own, 1.8 Å from the nearest part of the defect, and has 1 B at 1.78 Å, 1 Ge at 1.91 Å and 2 Al at 1.96 Å.", "r²SCAN": 1.29, "HSE06": 1.34, "PBEsol": 1.3}, {"member": "B_Al–Ge_Al(-1)", "note": "The N is on or near a site of its own, 1.4 Å from the nearest part of the defect, and has 1 B at 1.39 Å and 2 Al at 1.84 to 1.85 Å.", "r²SCAN": -1.63, "HSE06": -1.64, "PBEsol": -1.49}, {"member": "Be_Al–Ge_Al(0)", "note": "The N is on or near a site of its own, 1.9 Å from the nearest part of the defect, and has 1 Ge at 1.86 Å, 2 Al at 1.90 Å and 1 Be at 1.92 Å. Another N's initial-state shift in r²SCAN is the other way, -0.51 eV against this one's +0.49.", "r²SCAN": 0.27, "HSE06": 0.29, "PBEsol": 0.29}, {"member": "Ca_Al–Ge_Al(0)", "note": "The N is on or near a site of its own, 1.8 Å from the nearest part of the defect, and has 1 Ge at 1.81 Å, 2 Al at 1.85 to 1.87 Å and 1 Ca at 2.22 Å.", "r²SCAN": -0.11, "HSE06": -0.1, "PBEsol": -0.08}, {"member": "Ga_Al–Ge_Al(+1)", "note": "The N is on or near a site of its own, 1.9 Å from the nearest part of the defect, and has 1 Ge at 1.88 Å, 2 Al at 1.91 Å and 1 Ga at 1.98 Å.", "r²SCAN": 1.22, "HSE06": 1.25, "PBEsol": 1.21}, {"member": "Ga_Al–Ge_Al(-1)", "note": "The N is on or near a site of its own, 1.9 Å from the nearest part of the defect, and has 2 Al at 1.85 to 1.87 Å, 1 Ga at 1.94 Å and 1 Ge at 2.01 Å.", "r²SCAN": -0.61, "HSE06": -0.6, "PBEsol": -0.57}, {"member": "Ge_Al–Ge_Al(0)", "note": "The N is on or near a site of its own, 1.8 Å from the nearest part of the defect, and has 1 Ge at 1.81 Å and 3 Al at 1.85 to 2.00 Å. Another N's initial-state shift in r²SCAN is the other way, +1.04 eV against this one's -0.49.", "r²SCAN": -0.74, "HSE06": -0.75, "PBEsol": -0.64}], "agreement": {"margin": 0.1, "all methods": {"on_each_member's_sign": {"agree": 6, "disagree": 0, "too_close_to_tell": 1}, "on_each_pair's_order": {"agree": 19, "disagree": 0, "too_close_to_tell": 2}}, "HSE06 against r²SCAN": {"on_each_member's_sign": {"agree": 6, "disagree": 0, "too_close_to_tell": 1}, "on_each_pair's_order": {"agree": 20, "disagree": 0, "too_close_to_tell": 1}, "mean_difference": 0.0143, "mean_absolute_difference_as_percent_of_the_mean_size": 2.4, "mean_absolute_difference_in_changes_between_members_as_percent_of_their_mean_size": 2.0}, "PBEsol against r²SCAN": {"on_each_member's_sign": {"agree": 6, "disagree": 0, "too_close_to_tell": 1}, "on_each_pair's_order": {"agree": 19, "disagree": 0, "too_close_to_tell": 2}, "mean_difference": 0.0471, "mean_absolute_difference_as_percent_of_the_mean_size": 6.0, "mean_absolute_difference_in_changes_between_members_as_percent_of_their_mean_size": 4.8}}}]}